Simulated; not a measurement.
{"series": "Competing phases: perovskite SrMO₃, stress-free", "what_changes": "M", "about": "These values are gathered from the members' own records, and the series may have further members that aren't given here. A pair of members is compared in the methods that have both. The methods disagree on it if two put it in opposite orders, each by more than any stated margin, and it's otherwise too close to tell if one is within that margin. Signs are counted likewise. A percentage is null where the mean size is within the margin. Agreement between methods doesn't show that they're right.", "quantities": [{"quantity": "the ilmenite-type phase's energy over the perovskite one's, in meV per formula unit", "methods_and_checks": ["DFT in VASP at 0 K, in small ordered cells, from structures that the learned potential PET-MAD proposed. Each functional has its own relaxations, but for HSE06, which is on the r²SCAN+rVV10 structures. For such cells it has no check against measurements."], "members": [{"member": "Ce", "r²SCAN+rVV10": 193.0, "PBEsol": 128.4, "LDA": 159.0, "HSE06": 96.2}, {"member": "Ge", "r²SCAN+rVV10": 505.9, "PBEsol": 307.5, "LDA": 448.2, "HSE06": 310.1}, {"member": "Hf", "r²SCAN+rVV10": 492.9, "PBEsol": 376.4, "LDA": 428.3, "HSE06": 347.3}, {"member": "Sn", "r²SCAN+rVV10": 385.1, "PBEsol": 213.6, "LDA": 304.3, "HSE06": 222.1}, {"member": "Ti", "r²SCAN+rVV10": 705.5, "PBEsol": 590.3, "LDA": 670.6, "HSE06": 553.9}, {"member": "Zr", "r²SCAN+rVV10": 401.4, "PBEsol": 303.0, "LDA": 352.8, "HSE06": 278.8}], "agreement": {"margin": 1.5, "all methods": {"on_each_member's_sign": {"agree": 6, "disagree": 0}, "on_each_pair's_order": {"agree": 14, "disagree": 1}}, "PBEsol against r²SCAN+rVV10": {"on_each_member's_sign": {"agree": 6, "disagree": 0}, "on_each_pair's_order": {"agree": 14, "disagree": 1}, "mean_difference": -127.0, "mean_absolute_difference_as_percent_of_the_mean_size": 28.5, "mean_absolute_difference_in_changes_between_members_as_percent_of_their_mean_size": 29.5}, "LDA against r²SCAN+rVV10": {"on_each_member's_sign": {"agree": 6, "disagree": 0}, "on_each_pair's_order": {"agree": 15, "disagree": 0}, "mean_difference": -53.4, "mean_absolute_difference_as_percent_of_the_mean_size": 11.9, "mean_absolute_difference_in_changes_between_members_as_percent_of_their_mean_size": 11.0}, "HSE06 against r²SCAN+rVV10": {"on_each_member's_sign": {"agree": 6, "disagree": 0}, "on_each_pair's_order": {"agree": 14, "disagree": 1}, "mean_difference": -146.0, "mean_absolute_difference_as_percent_of_the_mean_size": 32.6, "mean_absolute_difference_in_changes_between_members_as_percent_of_their_mean_size": 20.6}}}, {"quantity": "the 4H hexagonal phase's energy over the perovskite one's, in meV per formula unit", "methods_and_checks": ["DFT in VASP at 0 K, in small ordered cells, from structures that the learned potential PET-MAD proposed. Each functional has its own relaxations, but for HSE06, which is on the r²SCAN+rVV10 structures. For such cells it has no check against measurements."], "members": [{"member": "Ce", "note": "From some starts the learned potential relaxed the 4H hexagonal cell into another structure, which it put about 71 meV per formula unit lower, so that cell is probably only metastable.", "r²SCAN+rVV10": 611.6, "PBEsol": 482.4, "LDA": 549.3, "HSE06": 467.4}, {"member": "Ge", "r²SCAN+rVV10": 105.2, "PBEsol": 61.0, "LDA": 150.4, "HSE06": 35.8}, {"member": "Hf", "r²SCAN+rVV10": 739.7, "PBEsol": 622.6, "LDA": 705.4, "HSE06": 600.1}, {"member": "Sn", "r²SCAN+rVV10": 567.8, "PBEsol": 431.4, "LDA": 530.7, "HSE06": 435.9}, {"member": "Ti", "r²SCAN+rVV10": 463.6, "PBEsol": 413.5, "LDA": 491.7, "HSE06": 389.4}, {"member": "Zr", "r²SCAN+rVV10": 706.4, "PBEsol": 592.2, "LDA": 676.4, "HSE06": 573.5}], "agreement": {"margin": 1.5, "all methods": {"on_each_member's_sign": {"agree": 6, "disagree": 0}, "on_each_pair's_order": {"agree": 15, "disagree": 0}}, "PBEsol against r²SCAN+rVV10": {"on_each_member's_sign": {"agree": 6, "disagree": 0}, "on_each_pair's_order": {"agree": 15, "disagree": 0}, "mean_difference": -98.5, "mean_absolute_difference_as_percent_of_the_mean_size": 18.5, "mean_absolute_difference_in_changes_between_members_as_percent_of_their_mean_size": 17.8}, "LDA against r²SCAN+rVV10": {"on_each_member's_sign": {"agree": 6, "disagree": 0}, "on_each_pair's_order": {"agree": 15, "disagree": 0}, "mean_difference": -15.1, "mean_absolute_difference_as_percent_of_the_mean_size": 7.4, "mean_absolute_difference_in_changes_between_members_as_percent_of_their_mean_size": 18.7}, "HSE06 against r²SCAN+rVV10": {"on_each_member's_sign": {"agree": 6, "disagree": 0}, "on_each_pair's_order": {"agree": 15, "disagree": 0}, "mean_difference": -115.0, "mean_absolute_difference_as_percent_of_the_mean_size": 21.7, "mean_absolute_difference_in_changes_between_members_as_percent_of_their_mean_size": 14.5}}}, {"quantity": "the defect-pyrochlore phase's energy over the perovskite one's, in meV per formula unit", "methods_and_checks": ["DFT in VASP at 0 K, in small ordered cells, from structures that the learned potential PET-MAD proposed. Each functional has its own relaxations, but for HSE06, which is on the r²SCAN+rVV10 structures. For such cells it has no check against measurements."], "members": [{"member": "Ce", "note": "From some starts the learned potential relaxed the defect-pyrochlore cell into another structure, which it put about 24 meV per formula unit lower, so that cell is probably only metastable. The defect-pyrochlore cell is partly rebuilt, since its framework has 3 bonds that the ideal phase lacks.", "r²SCAN+rVV10": 376.8, "PBEsol": 313.1, "LDA": 302.7, "HSE06": 362.0}, {"member": "Ge", "r²SCAN+rVV10": 1568.9, "PBEsol": 1348.4, "LDA": 1456.6, "HSE06": 1406.3}, {"member": "Hf", "r²SCAN+rVV10": 1726.1, "PBEsol": 1578.2, "LDA": 1646.5, "HSE06": 1564.7}, {"member": "Sn", "r²SCAN+rVV10": 1445.7, "PBEsol": 1250.7, "LDA": 1335.1, "HSE06": 1288.8}, {"member": "Ti", "r²SCAN+rVV10": 2058.0, "PBEsol": 1903.7, "LDA": 1986.9, "HSE06": 1896.7}, {"member": "Zr", "r²SCAN+rVV10": 1620.4, "PBEsol": 1475.3, "LDA": 1489.3, "HSE06": 1557.1}], "agreement": {"margin": 1.5, "all methods": {"on_each_member's_sign": {"agree": 6, "disagree": 0}, "on_each_pair's_order": {"agree": 15, "disagree": 0}}, "PBEsol against r²SCAN+rVV10": {"on_each_member's_sign": {"agree": 6, "disagree": 0}, "on_each_pair's_order": {"agree": 15, "disagree": 0}, "mean_difference": -154.0, "mean_absolute_difference_as_percent_of_the_mean_size": 10.5, "mean_absolute_difference_in_changes_between_members_as_percent_of_their_mean_size": 10.1}, "LDA against r²SCAN+rVV10": {"on_each_member's_sign": {"agree": 6, "disagree": 0}, "on_each_pair's_order": {"agree": 15, "disagree": 0}, "mean_difference": -96.5, "mean_absolute_difference_as_percent_of_the_mean_size": 6.6, "mean_absolute_difference_in_changes_between_members_as_percent_of_their_mean_size": 4.8}, "HSE06 against r²SCAN+rVV10": {"on_each_member's_sign": {"agree": 6, "disagree": 0}, "on_each_pair's_order": {"agree": 15, "disagree": 0}, "mean_difference": -120.0, "mean_absolute_difference_as_percent_of_the_mean_size": 8.2, "mean_absolute_difference_in_changes_between_members_as_percent_of_their_mean_size": 11.2}}}]}